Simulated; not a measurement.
{"formula": "PdPt2Be3", "space_group": "P-3m1", "property": "orbital make-up of the electronic states", "method": {"name": "r²SCAN, with Löwdin's projections of the states", "program": "our DFT code", "known_error": "In our tests on 61 crystals, our DFT code and VASP agreed within 0.05 eV on a centre and 1 point on a share nine times in ten, but another choice of orbitals often changes a share by 10 to 60% of itself, and typically moves a centre by 0.1 eV, or by 0.3 for an early metal's d and 0.7 for a metal's p."}, "notes": ["Our DFT code projects the states on free atoms' orbitals, made orthogonal by Löwdin's method, and our own script averages over energy, so counts and shares are approximate.", "A shell's centre is the mean energy of the middle 80% of its filled states, over all its element's atoms, and its marks are the means around their 10% and 90% points. Its count includes its share of the bonds, so a formally empty shell has one too.", "Energies are from the Fermi level, and states are counted down to −12 eV. A shell may have gaps between its marks, so its centre is a mean and needn't be a level. Weight in a distant band can pull a mark far out, and the centre too.", "Densities of states are of both spins, and are converged to about 5%, except beside narrow peaks and in dips. Those at the Fermi level are averaged over about 0.1 eV, so beside a steep edge they take in its tail.", "These states are calculated without spin–orbit coupling, which would split Pt 5d."], "caution": "Some of these results are doubtful; see the notes after them.", "values": {"filled_shells": {"Pd 4d": {"electrons_per_atom": 9.2, "centre_eV": -4.37, "lower_mark_eV": -6.7, "upper_mark_eV": -2.4}, "Pt 5d": {"electrons_per_atom": 8.9, "centre_eV": -4.59, "lower_mark_eV": -7.0, "upper_mark_eV": -2.4}}, "states_at_the_fermi_level_per_eV_per_atom": 0.41, "mean_states_per_eV_per_atom_in_ranges_from_the_fermi_level": {"−1.5 to 0 eV": 0.17, "−0.3 to 0 eV": 0.26, "0 to 0.3 eV": 0.4, "0 to 1.5 eV": 0.32}, "shares_at_the_fermi_level_percent": {"Pt 5d": 36, "Pd 4d": 21, "the rest": 43}, "states_at_the_fermi_level_per_eV_per_atom_of_its_element": {"Pd 4d": 0.51, "Pt 5d": 0.45}}, "structure": {"cell": {"a": 3.992, "c": 4.897}, "sites": [["Pd", "1a", 0, 0, 0], ["Pt", "2d", "1/3", "2/3", 0.3324], ["Be", "1b", 0, 0, 0.5], ["Be", "2d", "1/3", "2/3", 0.831]], "relaxed_in": "r²SCAN", "starting_structure": "a guess, made by putting other elements into another crystal's structure, and relaxing or resizing it with learned potentials"}, "ground_state": {"method": "r²SCAN", "program": "our DFT code", "energy_above_hull_meV_per_atom": 2, "magnetic_order": "none"}, "notes_on_the_results": {"notes": ["Within 1.5 eV of the Fermi level the density of states, per eV and atom and averaged over about 0.1 eV, is highest (0.43) at +0.05 eV. Within 1.5 eV of the Fermi level it is lowest (0.100) at −0.80 eV.", "The rest of the states lies in shells that aren't named, such as most elements' outer s, or in no orbital, as between the atoms. At the Fermi level it is so large that the named shells are a poor description. Most metals' empty p shells aren't projected on, so their neighbours' counts and shares take in part of that weight."]}, "run_times": {"this_property": ["Our DFT code, r²SCAN single point with density of states (6 atoms, 700 k-points, 5,054-point k-mesh for the density of states): 6 s on 16 vCPUs (Intel Xeon)."]}}